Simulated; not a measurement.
{"reaction": "HfI4 + In(CH3)3 → Hf(CH3)I3 + In(CH3)2I", "what": "Exchange of ligands in the gas: I on Hf changes places with CH3 on the In of In(CH3)3.", "about": "One reaction of two uncharged molecules in the gas. The first is a precursor for atomic layer or chemical vapour deposition, a fragment of one or the product of its earlier exchanges, and the other a co-reactant, etchant, by-product or radical that it may meet. Such reactions run where doses overlap, and are only analogues of those on a surface. The reaction was listed by rule, so the same pair may react faster in another way, and its molecules may never have been made. Each is taken as a monomer, though some, such as BH3 and many of Al's, dimerise. Formulas show which atoms are joined, and no multiple bonds.", "method": {"program": "PySCF 2.15.1, in Gaussian basis sets with density fitting. Elements beyond Kr have scalar-relativistic core potentials, and lighter ones no relativity.", "search": "The learned potential OrbMol-v2 searched each molecule's shapes, conformers and spins. It sought the path from random guesses with the bonds half made, and by drawing the free molecules together, and followed each saddle down on both sides. Isomers of one complex are taken to interconvert freely.", "structures": "The lowest few forms of each molecule and the lowest path's saddles were relaxed in ωB97X-D3(BJ), in def2-TZVP with def2-SVP on C and H. So were that path's intermediates, and the reactants' complex and the deepest one where the potential binds them by over 34 kJ/mol, in one whole spin. That functional also gave the harmonic vibrations (by finite differences), the dipoles, the Mayer bond orders and the Hirshfeld charges, whose free atoms are spherical, spin-restricted Hartree–Fock ones.", "energies": "Single points on those structures in def2-TZVPD, with no counterpoise correction. ωB97M-V is the main method, and each molecule has the spin that is lowest in it. Open shells are unrestricted, and so is a singlet saddle, pair's complex or molecule with a partly filled d shell, where ωB97X-D3(BJ) finds that lower. Those states were tested for stability only in that functional, from which the others start. The d⁰ molecules of Cr, Ru and Os were tested too, unless a doubt says otherwise, but are taken as open shells only where all four functionals prefer that by 8 kJ/mol or more, since exact exchange favours it. Other singlet molecules are restricted and untested. r²SCAN has no exact exchange, and usually puts barriers too low. Spin–orbit coupling is left out, but for the levels of free O, OH and halogen atoms, which are from separate first-order PBE0 runs in our DFT code.", "CCSD(T)": "On restricted Hartree–Fock orbitals with a frozen core, in def2-TZVPP, plus MP2's change on going to def2-QZVPP. It isn't extrapolated to a complete basis. Transition metals' outer s and p shells, and the d shells of Ga to Br and In to I, are correlated in these valence bases with no counterpoise correction, which overbinds their saddles and complexes (by up to 26 kJ/mol, or 39%, in a few tests in MP2).", "thermal_terms": "Ideal gases at 1 bar, of rigid rotors with unscaled harmonic vibrations, each in one conformer. The entropy of modes under about 100 cm⁻¹ is damped by Grimme's formula. All the methods share these terms.", "rates": "Transition-state theory from the free reactants over each saddle, with Eckart's tunnelling. That is in series with their meeting, as hard spheres 5 Å across, and with the products' parting, by detailed balance with such a meeting (or for a single product, with its falling apart at kT/h). They're forward rates, in the limit of high pressure, with any complex in a steady state. An error of 10 kJ/mol changes one eightfold at 300 °C. The shared entropies' error can be tenfold too, and isn't in the spread."}, "known_errors": ["Against measurements on small molecules, ωB97M-V missed three of our five marks. Its reaction enthalpies are off by 7 kJ/mol on average (8%) in 27 cases with no transition metal, which passed, and by 20 (24%) in 14 with one, which missed. Its 16 rates of abstraction are off threefold on average, which passed. Its 12 other rates are off twentyfold, and their changes between like cases by 106%, which missed. The worst are its only two of transition metals: Ti(NMe2)4 with NH3 is ten million times too slow, for no known reason, and Fe(CO)4 with H2, which changes spin, 20,000 times too fast. Its 20 activation energies are off by 7 kJ/mol (42%), which missed. In that order CCSD(T), which lacks that Ti case, is off by 6%, 16%, elevenfold, eightfold and 21%. Four more cases have no calculated rate. Nearly all the rates are of silanes and germanes, and none is of Mo, W, Ru, Rh or Ir, nor of an exchange between centres, a silylation, an addition to an oxo or a transfer of O.", "In 47 random cases with a rate, most of them small, a separate search from other random starts gave one over ten times higher in 1 (2%), by 300,000 times, and over ten times lower in 2.", "DFT refines only the potential's lowest saddle for a stage, unless that fails. "], "molecules": {"HfI4": {"spin": "singlet", "reacting_bonds": ["Hf–I 2.64 Å, order 1.26"], "charges_e": ["Hf +0.39"], "dipole_D": 0.0, "symmetry_number": 12}, "In(CH3)3": {"spin": "singlet", "reacting_bonds": ["In–C 2.15 Å, order 1.03"], "charges_e": ["In +0.60"], "dipole_D": 0.01, "symmetry_number": 6}, "Hf(CH3)I3": {"spin": "singlet", "reacting_bonds": ["Hf–C 2.16 Å, order 1.14"], "charges_e": ["Hf +0.49"], "dipole_D": 1.0, "symmetry_number": 3}, "In(CH3)2I": {"spin": "singlet", "reacting_bonds": ["In–I 2.66 Å, order 0.98"], "charges_e": ["In +0.56"], "dipole_D": 3.48, "symmetry_number": 2}}, "reaction_enthalpy_at_298_K_kJ_mol": {"ωB97M-V": -14.5, "PW6B95-D3(BJ)": -8.5, "PBE0-D3(BJ)": -11.8, "r²SCAN-D4": -15.4, "CCSD(T)": -6.0, "range": "9.4 kJ/mol, 84% of their mean size", "signs": "agree"}, "of_which_zero_point_kJ_mol": -0.3, "reaction_entropy_at_298_K_J_mol_K": 14.7, "ωB97M-V_reaction_free_energy_at_1_bar_kJ_mol": {"100 °C": -20.6, "200 °C": -22.9, "300 °C": -25.5, "400 °C": -28.2}, "paths": [{"whole_spin": "singlet", "tries": 152, "path": "The lowest found. A lower one may exist.", "stages": [{"saddle_between": "the reactants' complex and an intermediate with both the old and the new bonds, by descents in DFT", "imaginary_mode_cm-1": "23i", "enthalpy_over_the_free_reactants_at_298_K_kJ_mol": {"ωB97M-V": -20.2, "PW6B95-D3(BJ)": -25.1, "PBE0-D3(BJ)": -19.8, "r²SCAN-D4": -13.8, "range": "11.3 kJ/mol, 57% of their mean size", "signs": "agree"}, "of_which_zero_point_kJ_mol": 4.3, "entropy_at_298_K_J_mol_K": -183.4, "parting": ["Hf–I 2.68 Å, order 1.08", "In–C 2.17 Å, order 0.99"], "forming": ["Hf–C 3.66 Å, order 0.07", "In–I 3.09 Å, order 0.23"], "charge_on_the_first_reactants_atoms_e": 0.21, "structure_Å": "Hf 0.00 0.00 0.00; I -1.86 -1.49 1.12; I -0.79 2.44 -0.62; I 1.85 0.30 1.85; I 1.30 -1.22 -1.99; In -0.89 -0.24 -3.93; C -0.45 -1.85 -5.29; H 0.59 -1.79 -5.67; H -0.58 -2.83 -4.81; H -1.12 -1.81 -6.16; C -0.12 1.74 -4.31; H -0.87 2.51 -4.10; H 0.21 1.83 -5.35; H 0.76 1.94 -3.66; C -2.54 -0.60 -2.57; H -3.46 -0.48 -3.16; H -2.53 -1.63 -2.19; H -2.63 0.09 -1.72"}, {"no_barrier": "On the potential the free products can fall together into an intermediate with both the old and the new bonds with no barrier. ωB97X-D3(BJ) single points at 15 places on that approach, from +5 to -79 kJ/mol over those molecules in their lowest spins, show none over 4 kJ/mol, though one between two of them wouldn't show, and that functional and basis tend to bind more than ωB97M-V does."}], "lowest_complexes_found": [{"what": "the products' complex", "enthalpy_over_the_free_reactants_at_298_K_kJ_mol": {"ωB97M-V": -83.7, "PW6B95-D3(BJ)": -83.1, "PBE0-D3(BJ)": -82.9, "r²SCAN-D4": -73.0, "range": "10.7 kJ/mol, 13% of their mean size", "signs": "agree"}, "entropy_at_298_K_J_mol_K": -167.0, "parting": ["Hf–I 2.87 Å, order 0.68", "In–C 4.53 Å, order 0.00"], "forming": ["Hf–C 2.16 Å, order 1.21", "In–I 2.83 Å, order 0.53"], "other_bonds_between_the_two": ["I–In 2.84 Å, order 0.52"], "charge_on_the_first_reactants_atoms_e": -0.02}, {"what": "a partly reacted form", "enthalpy_over_the_free_reactants_at_298_K_kJ_mol": {"ωB97M-V": -37.6, "PW6B95-D3(BJ)": -47.5, "PBE0-D3(BJ)": -37.3, "r²SCAN-D4": -23.2, "range": "24.3 kJ/mol, 67% of their mean size", "signs": "agree"}, "entropy_at_298_K_J_mol_K": -195.9, "parting": ["Hf–I 2.87 Å, order 0.70", "In–C 2.21 Å, order 0.74"], "forming": ["Hf–C 2.67 Å, order 0.37", "In–I 2.81 Å, order 0.53"], "other_bonds_between_the_two": ["Hf–In 2.91 Å, order 0.17", "Hf–C 2.67 Å, order 0.37"], "charge_on_the_first_reactants_atoms_e": -0.13}]}], "rates": {"°C": [100, 200, 300, 400], "log10_rate_constant_cm3_per_molecule_and_s": {"ωB97M-V": [-13.2, -13.7, -13.9, -14.1], "PW6B95-D3(BJ)": [-12.5, -13.1, -13.5, -13.7], "PBE0-D3(BJ)": [-13.3, -13.7, -14.0, -14.1], "r²SCAN-D4": [-14.1, -14.4, -14.5, -14.6], "range": [1.6, 1.3, 1.0, 0.9]}, "ωB97M-V_log10_chance_per_collision": [-3.5, -4.0, -4.3, -4.5], "ωB97M-V_limited_at_300_°C_by": "a saddle", "ωB97M-V_tunnelling_factor_at_the_highest_saddle": [1.0, 1.0, 1.0, 1.0]}, "doubts": ["Some of these results are doubtful; see the notes after them."], "notes_on_the_results": {"doubts": ["Its highest saddle lies below the free reactants in electronic energy, where transition-state theory overstates the rate. No barrier was sought on the way into the complex before it."]}, "run_times": ["search over shapes, conformers and spins, with the learned potential OrbMol-v2, 4 runs (5 to 13 atoms): 14 to 22 s each on 4 vCPUs (AMD EPYC, Intel Xeon).", "ωB97X-D3(BJ) relaxations and vibrations, and single points in four functionals, in PySCF, 3 runs (5 to 10 atoms): 208 to 455 s each on 8 vCPUs (AMD EPYC).", "ωB97X-D3(BJ) relaxations and vibrations, and single points in four functionals, in PySCF (13 atoms): 356 s on 4 vCPUs (AMD EPYC).", "search for a reaction's path, with the learned potential OrbMol-v2, 2 runs (18 atoms): 353 to 670 s each on 16 vCPUs (AMD EPYC, Intel Xeon).", "ωB97X-D3(BJ) saddle search and vibrations, and single points in four functionals, in PySCF (18 atoms): 5,822 s on 16 vCPUs (AMD EPYC).", "ωB97X-D3(BJ) single points along a path, in PySCF (18 atoms): 545 s on 16 vCPUs (AMD EPYC).", "ωB97X-D3(BJ) relaxation of a complex, its vibrations, and single points in four functionals, in PySCF, 2 runs (18 atoms): 5,858 to 5,925 s each on 16 vCPUs (AMD EPYC).", "CCSD(T) in a triple-zeta basis, and MP2 in that and a quadruple-zeta one, in PySCF, 3 runs (5 to 10 atoms): 431 to 1,436 s each on 16 vCPUs (AMD EPYC, Intel Xeon).", "CCSD(T) in a triple-zeta basis, and MP2 in that and a quadruple-zeta one, in PySCF (13 atoms): 517 s on 8 vCPUs (AMD EPYC)."]}